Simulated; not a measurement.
{"material": "Fd-3m Si(110) on Fddd Sc₂Se₃(001)", "family": "junctions of semiconductors and insulators", "design": {"substrate": "Sc2Se3", "film": "Si", "fit": 1}, "method": "One abrupt interface between two stoichiometric slabs in vacuum, at 0 K, with the film strained to the substrate. Indices are on the axes of each space group's standard setting. Each crystal was relaxed beforehand in r²SCAN+rVV10 in VASP. The learned potential PET-MAD ranked its faces and endings, and with D3 chose the arrangement, and but for magnetic metals and some other magnets set the film's thinning and inner displacements and each slab's far face, which DFT holds as they are. r²SCAN+rVV10 in our DFT code (PAW, 480 eV, dipole correction) relaxed up to 6 Å on each side of the interface, and the same atoms of each slab alone, for up to three pairs of endings. The values are those of the pair with the highest work of separation less the cost of its two cuts, which is the potential's less what the bare slabs gain in DFT. Band edges are those of the unstrained bulk crystals in HSE06, plus any spin–orbit shift from r²SCAN in VASP, lined up by the atoms' potentials in each slab's middle, and followed to the interface along any field there.", "check_against_measurements": {"summary": "The valence offsets were compared with published measurements on 103 pairs, whatever face was measured, and the conduction offsets on 40, many of them derived from measured gaps. They were 0.91 and 0.93 eV off (root mean square). Half of the valence offsets were within 0.38 eV, but 19 missed by over 1 eV, and the worst by 3.9 eV. Sorted afterwards, those with a face that is said to be made neutral by a partly filled plane, or with a warning of a field, did no better than predicting no change, and those with a gap of over 6 eV were about 1.2 eV off. The work and the dipole are unchecked. About a fifth of the library was added after this comparison: most of its magnets, ordered alloys and semimetals, every crystal of over 24 atoms, and those with Pr, Nd or a noble gas.", "properties": {"valence offset": {"bar": "missed, with a mean error in a change of 0.92 eV, against a bar of 0.35 and 1.76 for predicting no change", "least_change_taken_as_resolved": "0.95 eV"}, "conduction offset": {"bar": "missed, with a mean error in a change of 0.70 eV, against a bar of 0.35 and 1.42 for predicting no change", "least_change_taken_as_resolved": "0.95 eV"}}}, "known_limit": "Our DFT code often warns that a k-mesh, which is shifted off Γ, lacks the crystal's symmetry. For 107 bulk crystals with that warning, the HSE06 gaps were within 0.1 eV of VASP's. Its effect on the slabs is untested.", "warnings": ["Nothing tests how far the two crystals would react in time, or whether this interface could be grown. Other faces, endings or oxygen contents can give very different values."], "caution": "Some of these results are doubtful; see the notes after them.", "substrate": {"formula": "Sc2Se3", "space_group": "Fddd", "lattice_lengths_A": [7.689, 10.84, 23.003], "face": "(001)", "cells_in_the_ending": 1, "outer_planes_before_relaxing": "ScSe₂, Sc₂Se₂ at 1.9 Å", "on_the_relaxed_bare_face": "each element's outermost atom lies at a depth of 0.0 Å for Se and 0.3 Å for Sc", "hse06_gap_eV": 1.25, "r2scan_rvv10_gap_without_spin_orbit_coupling_eV": 0.9, "spin_orbit_coupling_included": true, "bare_ionisation_energy_eV": 5.45, "bare_electron_affinity_eV": 4.2}, "film": {"formula": "Si", "space_group": "Fd-3m", "lattice_lengths_A": [5.431, 5.431, 5.431], "face": "(110)", "cells_in_the_ending": 1, "outer_planes_before_relaxing": "Si₂, Si₂ at 1.9 Å", "note": "The lattice lengths are the unstrained crystal's, and the bare levels the strained film's.", "hse06_gap_eV": 1.12, "r2scan_rvv10_gap_without_spin_orbit_coupling_eV": 0.72, "spin_orbit_coupling_included": false, "bare_ionisation_energy_eV": 5.53, "bare_electron_affinity_eV": 4.41}, "fit": "2 cells of Si(110) on 1 of Sc₂Se₃(001), with [1-12] along [110], in 41.7 Å² and 92 atoms; the film is strained by +0.1% and −0.2% in the plane and +0.2% along its normal", "values": {"valence_offset_eV": 0.71, "conduction_offset_eV": 0.58, "work_of_separation_J_per_m2": 1.4, "shortest_distance_across_A": 2.38, "interface_dipole_eV": 0.78, "alignment": "staggered (type II), with the lower conduction edge in Sc₂Se₃ and the higher valence edge in Si"}, "standard_errors": {}, "definitions": {"valence_offset_eV": "The film's valence edge less the substrate's.", "conduction_offset_eV": "The film's conduction edge less the substrate's.", "work_of_separation_J_per_m2": "The energy to part the interface into two relaxed slabs, with the film still strained.", "shortest_distance_across_A": "The shortest distance between an atom of the substrate and one of the film.", "interface_dipole_eV": "How far joining raises the film's levels against the substrate's, from where a common vacuum level puts them."}, "search": ["the learned potential PET-MAD, with D3's dispersion, relaxed 32 placings, and has a work of separation of 1.46 J/m² for this one", "Sc₂Se₃ ends, before relaxing and in one cell of its face, in ScSe₂, Sc₂Se₂ at 1.9 Å", "Si ends, before relaxing and in one cell of its face, in Si₂, Si₂ at 1.9 Å", "the far face of Si, away from the interface, is capped with hydrogen, which the count of atoms includes"], "other_endings": [], "bonding": "shortest distance across 2.38 Å (Si–Se, the film's atom first); contacts within 1.17 times their covalent radii and 0.7 Å of both atoms' shortest: Si–Se 4.8 per nm² at 2.38–2.45 Å, Si–Sc 7.2 per nm² at 2.75–2.87 Å", "structure": {"cell_A": [[6.645, 0.0, 0.0], [2.197, 6.271, 0.0], [0.0, 0.0, 60.48]], "symbols": "Sc Se Se Sc Se Se Sc Se Se Sc Sc Se Se Sc Se Se Sc Se Se Sc Sc Se Se Sc Se Se Sc Se Se Sc Sc Se Se Sc Se Se Sc Se Se Sc Si Si Si Si Si Si Si Si Si Si Si Si Si Si Si Si Si Si Si Si Si Si Si Si H H Si Si Si Si Si Si Si Si Si Si Si Si Si Si Si Si Si Si Si Si Si Si Si Si H H", "substrate_atoms": 40, "positions_from_the_learned_potential_A": [[4.42, 3.14, 7.92], [6.49, 4.61, 7.54], [2.34, 1.65, 7.54], [7.74, 3.14, 9.4], [5.55, 1.52, 9.55], [3.29, 4.76, 9.55], [3.32, 0.01, 9.41], [2.23, 1.61, 11.36], [6.62, 4.67, 11.36], [4.42, 3.14, 11.45], [7.74, 3.14, 13.31], [3.31, 4.67, 13.33], [5.53, 1.6, 13.33], [6.64, 0.0, 15.19], [6.64, 4.69, 15.22], [2.2, 1.58, 15.22], [4.42, 3.14, 15.25], [5.57, 1.55, 17.11], [3.28, 4.72, 17.11], [7.74, 3.14, 17.13], [0.0, 0.0, 19.06], [2.18, 1.58, 19.08], [6.66, 4.69, 19.08], [3.32, 0.0, 20.94], [3.3, 4.72, 20.97], [5.54, 1.55, 20.97], [1.1, 3.14, 21.0], [6.63, 4.74, 22.86], [2.21, 1.53, 22.86], [8.84, 6.27, 22.88], [3.32, 0.0, 24.77], [5.53, 1.56, 24.84], [3.3, 4.73, 24.85], [4.41, 3.12, 26.69], [2.21, 1.58, 26.65], [6.62, 4.69, 26.65], [6.62, 0.01, 26.71], [3.37, 4.74, 28.59], [5.61, 1.63, 28.64], [3.34, 0.02, 28.51], [1.46, 1.04, 51.72], [5.91, 1.84, 51.72], [2.57, 4.18, 49.82], [2.58, 1.83, 49.82], [1.47, 1.05, 47.9], [5.9, 1.83, 47.9], [2.57, 4.18, 45.99], [2.57, 1.83, 45.99], [1.47, 1.05, 44.06], [5.9, 1.83, 44.06], [2.57, 4.18, 42.14], [2.57, 1.83, 42.14], [1.47, 1.05, 40.22], [5.9, 1.83, 40.22], [2.57, 4.18, 38.29], [2.57, 1.83, 38.29], [1.47, 1.05, 36.37], [5.9, 1.83, 36.37], [2.56, 4.18, 34.44], [2.58, 1.82, 34.46], [1.51, 1.03, 32.52], [5.98, 1.89, 32.59], [2.42, 4.07, 30.65], [2.5, 1.72, 30.52], [2.17, 1.54, 52.94], [5.2, 1.34, 52.94], [5.89, 4.18, 51.72], [3.69, 4.97, 51.72], [4.79, 1.05, 49.82], [7.0, 4.97, 49.82], [5.89, 4.18, 47.9], [3.68, 4.97, 47.9], [4.79, 1.05, 45.99], [6.99, 4.97, 45.99], [5.89, 4.18, 44.06], [3.67, 4.97, 44.06], [4.79, 1.05, 42.14], [6.99, 4.97, 42.14], [5.89, 4.18, 40.22], [3.67, 4.97, 40.22], [4.79, 1.05, 38.29], [6.99, 4.97, 38.29], [5.89, 4.18, 36.37], [3.67, 4.97, 36.37], [4.8, 1.05, 34.45], [6.99, 4.97, 34.46], [5.89, 4.23, 32.52], [3.65, 4.95, 32.5], [4.75, 1.02, 30.81], [6.87, 4.94, 30.52], [6.6, 4.68, 52.94], [2.98, 4.47, 52.94]], "relaxed_positions_A": [[4.42, 3.14, 7.92], [6.49, 4.61, 7.54], [2.34, 1.65, 7.54], [7.74, 3.14, 9.4], [5.55, 1.52, 9.55], [3.29, 4.76, 9.55], [3.32, 0.01, 9.41], [2.23, 1.61, 11.36], [6.62, 4.67, 11.36], [4.42, 3.14, 11.45], [7.74, 3.14, 13.31], [3.31, 4.67, 13.33], [5.53, 1.6, 13.33], [6.64, 0.0, 15.19], [6.64, 4.69, 15.22], [2.2, 1.58, 15.22], [4.42, 3.14, 15.25], [5.57, 1.55, 17.11], [3.28, 4.72, 17.11], [7.74, 3.14, 17.13], [0.0, 0.0, 19.06], [2.18, 1.58, 19.08], [6.66, 4.69, 19.08], [3.32, 0.0, 20.94], [3.3, 4.72, 20.97], [5.54, 1.55, 20.97], [1.1, 3.14, 21.0], [6.63, 4.74, 22.86], [2.21, 1.53, 22.86], [8.84, 6.27, 22.88], [3.31, -0.0, 24.8], [5.53, 1.54, 24.85], [3.31, 4.73, 24.85], [4.41, 3.12, 26.69], [2.21, 1.58, 26.66], [6.61, 4.69, 26.66], [6.62, -0.0, 26.72], [3.37, 4.74, 28.59], [5.61, 1.64, 28.64], [3.34, 0.02, 28.54], [1.47, 1.05, 51.73], [5.92, 1.84, 51.73], [2.58, 4.19, 49.83], [2.59, 1.84, 49.83], [1.48, 1.05, 47.91], [5.91, 1.84, 47.91], [2.58, 4.19, 45.99], [2.58, 1.84, 45.99], [1.48, 1.05, 44.07], [5.9, 1.84, 44.07], [2.58, 4.19, 42.15], [2.58, 1.84, 42.15], [1.48, 1.05, 40.22], [5.9, 1.84, 40.22], [2.58, 4.19, 38.3], [2.58, 1.84, 38.3], [1.48, 1.05, 36.38], [5.9, 1.84, 36.38], [2.56, 4.18, 34.44], [2.59, 1.83, 34.46], [1.51, 1.03, 32.53], [5.98, 1.89, 32.59], [2.42, 4.08, 30.67], [2.5, 1.73, 30.53], [2.18, 1.55, 52.94], [5.21, 1.34, 52.94], [5.89, 4.18, 51.73], [3.7, 4.98, 51.73], [4.8, 1.05, 49.83], [7.01, 4.97, 49.83], [5.9, 4.19, 47.91], [3.68, 4.97, 47.91], [4.8, 1.05, 45.99], [7.0, 4.97, 45.99], [5.9, 4.19, 44.07], [3.68, 4.97, 44.07], [4.8, 1.05, 42.15], [7.0, 4.97, 42.15], [5.9, 4.19, 40.22], [3.68, 4.97, 40.22], [4.8, 1.05, 38.3], [7.0, 4.97, 38.3], [5.9, 4.19, 36.38], [3.68, 4.97, 36.38], [4.81, 1.06, 34.46], [7.0, 4.98, 34.46], [5.89, 4.23, 32.52], [3.65, 4.95, 32.5], [4.74, 1.02, 30.84], [6.88, 4.94, 30.52], [6.6, 4.68, 52.94], [2.98, 4.48, 52.94]], "largest_force_eV_per_A": 0.042}, "notes_on_the_results": {"warnings": ["Alone, the slab of Si has states deep in its gap, as a face that isn't fully reconstructed does. Its bare levels, the dipole and the work may therefore be far from a real surface's, and so may the line-up where the crystals hardly bond."]}, "run_times": ["structure search with the learned potential PET-MAD and D3 (92 atoms): 239 s on 16 vCPUs (AMD EPYC).", "r²SCAN+rVV10 potentials and edges of a bulk crystal in our DFT code, 2 runs (2 to 20 atoms): 5 to 9 s each on 16 vCPUs (AMD EPYC, Intel Xeon).", "HSE06 band edges of a bulk crystal in our DFT code (20 atoms): 35 s on 60 vCPUs (AMD EPYC).", "HSE06 band edges of a bulk crystal in our DFT code (2 atoms): 6 s on 16 vCPUs (Intel Xeon).", "r²SCAN+rVV10 relaxation of a slab in our DFT code, 3 runs (40 to 92 atoms): 64 to 210 s each on 16 vCPUs (Intel Xeon).", "r²SCAN+rVV10 single point of a slab in our DFT code, 3 runs (40 to 92 atoms): 26 to 96 s each on 16 vCPUs (Intel Xeon)."]}